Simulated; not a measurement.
{"series": "Adsorption of the compounds MCp2 on Si(111), with one CH₃ on each top Si atom", "what_changes": "the central atom M", "about": "These values are gathered from the members' own records, and the series may have further members that aren't given here. A pair of members is compared in the methods that have both. The methods disagree on it if two put it in opposite orders, each by more than any stated margin, and it's otherwise too close to tell if one is within that margin. Signs are counted likewise. A percentage is null where the mean size is within the margin. Agreement between methods doesn't show that they're right.", "quantities": [{"quantity": "adsorption energy, in eV", "methods_and_checks": ["Plane-wave PAW DFT, with one adsorbate in a periodic slab's cell. A learned potential proposed the poses, r²SCAN+rVV10 relaxed the best, and the other functionals took its lowest structure, which they relaxed again on metals and left as it was elsewhere, so another form may be lower in them. Each value is for the lowest structure found in which the adsorbate stays whole, counted from the clean slab and the free adsorbate, and is negative for binding. A member that reacted in every start, or in effect in its lowest structure, is missing. Reactions weren't searched for and no barrier was calculated, so a member with no remark on a lower product may be only metastable too. Members can also differ in their cell, as each one's coverage shows, and unlike surfaces in their slab's thickness and in how fully they're ended."], "members": [{"member": "MgCp2", "note": "0.9 per nm²; no bond to the surface; its class is unchecked against measurements", "r²SCAN+rVV10": -0.37, "rev-vdW-DF2": -0.33, "RPBE-D3": -0.36, "HSE06-D3": -0.4, "ωB97M-V": -0.43}, {"member": "CoCp2", "note": "0.9 per nm²; no bond to the surface; its class is unchecked against measurements", "r²SCAN+rVV10": -0.37, "rev-vdW-DF2": -0.33, "RPBE-D3": -0.36, "HSE06-D3": -0.39, "ωB97M-V": -0.43}, {"member": "RuCp2", "note": "0.9 per nm²; no bond to the surface; its class is unchecked against measurements", "r²SCAN+rVV10": -0.39, "rev-vdW-DF2": -0.34, "RPBE-D3": -0.38, "HSE06-D3": -0.42, "ωB97M-V": -0.45}], "agreement": {"margin": 0.05, "all methods": {"on_each_member's_sign": {"agree": 3, "disagree": 0}, "on_each_pair's_order": {"agree": 0, "disagree": 0, "too_close_to_tell": 3}}, "rev-vdW-DF2 against r²SCAN+rVV10": {"on_each_member's_sign": {"agree": 3, "disagree": 0}, "on_each_pair's_order": {"agree": 0, "disagree": 0, "too_close_to_tell": 3}, "mean_difference": 0.0433, "mean_absolute_difference_as_percent_of_the_mean_size": 11.5, "mean_absolute_difference_in_changes_between_members_as_percent_of_their_mean_size": null}, "RPBE-D3 against r²SCAN+rVV10": {"on_each_member's_sign": {"agree": 3, "disagree": 0}, "on_each_pair's_order": {"agree": 0, "disagree": 0, "too_close_to_tell": 3}, "mean_difference": 0.01, "mean_absolute_difference_as_percent_of_the_mean_size": 2.7, "mean_absolute_difference_in_changes_between_members_as_percent_of_their_mean_size": null}, "HSE06-D3 against r²SCAN+rVV10": {"on_each_member's_sign": {"agree": 3, "disagree": 0}, "on_each_pair's_order": {"agree": 0, "disagree": 0, "too_close_to_tell": 3}, "mean_difference": -0.0267, "mean_absolute_difference_as_percent_of_the_mean_size": 7.1, "mean_absolute_difference_in_changes_between_members_as_percent_of_their_mean_size": null}, "ωB97M-V against r²SCAN+rVV10": {"on_each_member's_sign": {"agree": 3, "disagree": 0}, "on_each_pair's_order": {"agree": 0, "disagree": 0, "too_close_to_tell": 3}, "mean_difference": -0.06, "mean_absolute_difference_as_percent_of_the_mean_size": 15.9, "mean_absolute_difference_in_changes_between_members_as_percent_of_their_mean_size": null}}}]}